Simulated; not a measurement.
{"material": "Fdd2 Y₃Ge₅(010) on P4/nmm TmOI(001)", "family": "metals on semiconductors and insulators", "design": {"substrate": "TmOI", "film": "Y3Ge5", "fit": 1}, "method": "One abrupt interface between two stoichiometric slabs in vacuum, at 0 K, with the film strained to the substrate. Indices are on the axes of each space group's standard setting. Each crystal was relaxed beforehand in r²SCAN+rVV10 in VASP. The learned potential PET-MAD ranked its faces and endings, and with D3 chose the arrangement, and but for magnetic metals and some other magnets set the film's thinning and inner displacements and each slab's far face, which DFT holds as they are. r²SCAN+rVV10 in our DFT code (PAW, 480 eV, dipole correction) relaxed up to 6 Å on each side of the interface, and the same atoms of each slab alone, for up to three pairs of endings. The values are those of the pair with the highest work of separation less the cost of its two cuts, which is the potential's less what the bare slabs gain in DFT. Band edges are those of the unstrained bulk crystals in HSE06, plus any spin–orbit shift from r²SCAN in VASP, lined up by the atoms' potentials in each slab's middle, and followed to the interface along any field there.", "check_against_measurements": {"summary": "The barriers were compared with published measurements on 249 pairs, whatever face was measured and with a pair's two barriers related by its measured gap, and were 0.45 eV off for electrons and 0.53 for holes (root mean square), with the largest misses on wide gaps. Their differences between two substrates under one metal beat predicting none, though for electrons only narrowly without the gaps of over 5 eV, but those between two metals on one substrate didn't: they were 0.44 eV off against 0.38, though 70% of those measured at 0.2 eV or more had the right sign. The works were compared with those of 62 pairs, mostly from liquid drops on ceramics or glass and then raised by 28% (the median by which the solid metals' calculated surface energies exceed their liquids' measured surface tensions), and were 0.76 J/m² too high on average, most of all on nitrides, SiC and diamond, and their differences were worse than predicting none (1.04 against 0.54 J/m²). The dipole is unchecked. Where two metals' barriers were calculated to differ by 0.65 eV or more, the measured difference was typically a third of that, so a ranking of metals is the calculation's, and may not hold in real contacts. The 25 electron barriers that were calculated at 0.6 eV or less, with 1.5 eV or more for holes, were 0.5 eV too low on average. About a fifth of the library was added after this comparison: most of its magnets, ordered alloys and semimetals, every crystal of over 24 atoms, and those with Pr, Nd or a noble gas. Eleven electron barriers with those metals, seven of them Cr's, were then 0.77 eV off, or 0.43 without Cr on BN, which was 2.2 eV too low. Three more were stopped unfinished.", "properties": {"electron barrier": {"bar": "missed, with an error in a change of substrate of 0.63 eV, against a bar of 0.40 and 1.31 for predicting no change", "least_change_taken_as_resolved": "0.65 eV"}, "hole barrier": {"bar": "missed, with an error in a change of substrate of 0.80 eV, against a bar of 0.40 and 1.71 for predicting no change", "least_change_taken_as_resolved": "0.8 eV"}}, "failed": {"a barrier's change between two metals on one substrate": "an error of 0.44 eV, against a bar of 0.40 and 0.38 for predicting no change", "work of separation": "an error in a change of 1.04 J/m², against a bar of 0.45 and 0.54 for predicting no change"}}, "known_limit": "Against measurements of liquid metals on crystals with a gap, this method's works of separation did worse than predicting no change. They are those of ideal, clean faces, and can be many times the measured ones, above all on diamond, SiC and nitrides. Where our DFT code holds a lanthanide's 4f shell in the core, it uses pslibrary's PAW files with an added f projector. That projector was set by agreement with VASP, so a repeat in VASP isn't wholly independent.", "warnings": ["The 4f electrons of Tm are held in the core, as for a trivalent atom, by pslibrary's PAW files with an added f projector that was set by agreement with VASP.", "Nothing tests how far the two crystals would react in time, or whether this interface could be grown. Other faces, endings or oxygen contents can give very different values."], "substrate": {"formula": "TmOI", "space_group": "P4/nmm", "lattice_lengths_A": [3.853, 3.853, 9.14], "face": "(001)", "cells_in_the_ending": 1, "outer_planes_before_relaxing": "I, Tm at 1.9 Å, O₂ at 3.0 Å", "on_the_relaxed_bare_face": "each element's outermost atom lies at a depth of 0.0 Å for I, 1.9 Å for Tm and 3.0 Å for O", "hse06_gap_eV": 4.01, "r2scan_rvv10_gap_without_spin_orbit_coupling_eV": 3.72, "spin_orbit_coupling_included": true, "bare_ionisation_energy_eV": 6.48, "bare_electron_affinity_eV": 2.47}, "film": {"formula": "Y3Ge5", "space_group": "Fdd2", "lattice_lengths_A": [5.744, 17.311, 13.691], "face": "(010)", "cells_in_the_ending": 1, "outer_planes_before_relaxing": "YGe, Ge at 1.1 Å, YGe at 1.5 Å, YGe at 2.9 Å", "on_the_relaxed_bare_face": "each element's outermost atom lies at a depth of 0.0 Å for Ge and 0.2 Å for Y", "note": "The lattice lengths are the unstrained crystal's, and the bare levels the strained film's.", "bare_work_function_eV": 3.6}, "fit": "3 cells of Y₃Ge₅(010) on 8 of TmOI(001), with [101] along [100], in 118.7 Å² and 168 atoms; the film is strained by +4.6% and −3.8% in the plane and +0.0% along its normal", "values": {"electron_barrier_eV": 0.61, "hole_barrier_eV": 3.4, "work_of_separation_J_per_m2": 0.28, "shortest_distance_across_A": 3.36, "interface_dipole_eV": 0.52}, "standard_errors": {"work_of_separation_J_per_m2": 0.01, "electron_barrier_eV": 0.2, "hole_barrier_eV": 0.2, "interface_dipole_eV": 0.03, "shortest_distance_across_A": 0.06}, "definitions": {"electron_barrier_eV": "The substrate's conduction edge less the Fermi level.", "hole_barrier_eV": "The Fermi level less the substrate's valence edge.", "work_of_separation_J_per_m2": "The energy to part the interface into two relaxed slabs, with the film still strained.", "shortest_distance_across_A": "The shortest distance between an atom of the substrate and one of the film.", "interface_dipole_eV": "How far joining raises the film's levels against the substrate's, from where a common vacuum level puts them.", "standard_errors": "Rough allowances for tied endings, a field in a slab, charge in r²SCAN's bands or a semimetal's gap on the k-mesh. They aren't statistical, and leave out the method's own error."}, "search": ["the learned potential PET-MAD, with D3's dispersion, relaxed 32 placings of 2 pairs of endings, and has a work of separation of 0.41 J/m² for this one", "TmOI ends, before relaxing and in one cell of its face, in I, Tm at 1.9 Å, O₂ at 3.0 Å", "Y₃Ge₅ ends, before relaxing and in one cell of its face, in YGe, Ge at 1.1 Å, YGe at 1.5 Å, YGe at 2.9 Å", "the potential has no spin, and was given Y in place of Tm"], "other_endings": ["in the same DFT with Y₃Ge₅ ending in Ge, YGe at 0.4 Å, YGe at 1.7 Å, Ge at 2.1 Å, which ranks 0.01 J/m² behind: electron barrier 1.01 eV, hole barrier 3.00 eV, dipole +0.46 eV and work of separation 0.26 J/m², with a bare work function of 3.94 eV for Y₃Ge₅ and Y–I nearest across (its joined cell's furthest atom, of Ge, moved 0.35 Å)", "another pair of endings ties with the first, in this ranking or in the potential's alone, so its values could have come first"], "bonding": "shortest distance across 3.36 Å (Y–I, the film's atom first); contacts within 1.17 times their covalent radii and 0.7 Å of both atoms' shortest: Y–I 3.4 per nm² at 3.36–3.74 Å", "structure": {"cell_A": [[7.705, 0.0, 0.0], [0.0, 15.411, 0.0], [0.0, 0.0, 43.2]], "symbols": "I Tm O O Tm I I Tm O O Tm I I Tm O O Tm I I Tm O O Tm I I Tm O O Tm I I Tm O O Tm I I Tm O O Tm I I Tm O O Tm I I Tm O O Tm I I Tm O O Tm I I Tm O O Tm I I Tm O O Tm I I Tm O O Tm I I Tm O O Tm I I Tm O O Tm I I Tm O O Tm I Ge Y Ge Ge Y Ge Y Ge Ge Y Ge Ge Y Ge Y Ge Ge Y Ge Ge Y Ge Y Ge Ge Y Ge Ge Y Ge Y Ge Ge Y Ge Ge Y Ge Y Ge Ge Y Ge Ge Y Ge Y Ge Ge Y Ge Ge Y Ge Y Ge Ge Y Ge Ge Y Ge Y Ge Ge Y Ge Ge Y Ge Y Ge", "substrate_atoms": 96, "positions_from_the_learned_potential_A": [[1.93, 15.41, 6.67], [0.0, 1.92, 8.59], [0.0, 15.41, 9.7], [1.93, 1.92, 9.7], [1.93, 0.0, 10.82], [0.0, 1.93, 12.71], [1.93, 0.0, 15.94], [7.69, 1.93, 17.81], [0.0, 15.41, 18.97], [1.91, 1.93, 18.94], [1.92, 0.03, 20.06], [7.61, 1.94, 22.03], [1.93, 3.85, 6.67], [0.0, 5.78, 8.59], [0.0, 3.85, 9.7], [1.93, 5.78, 9.7], [1.93, 3.85, 10.82], [0.0, 5.78, 12.71], [1.93, 3.85, 15.94], [7.7, 5.79, 17.8], [7.69, 3.85, 18.92], [1.92, 5.79, 18.94], [1.9, 3.86, 20.01], [7.63, 5.77, 21.91], [1.93, 7.7, 6.67], [0.0, 9.63, 8.59], [0.0, 7.7, 9.7], [1.93, 9.63, 9.7], [1.93, 7.71, 10.82], [0.0, 9.63, 12.71], [1.93, 7.71, 15.94], [0.01, 9.64, 17.84], [0.0, 7.72, 18.94], [1.94, 9.64, 18.97], [1.93, 7.69, 20.04], [0.11, 9.59, 21.99], [1.93, 11.56, 6.67], [0.0, 13.48, 8.59], [0.0, 11.56, 9.7], [1.93, 13.48, 9.7], [1.93, 11.56, 10.82], [0.0, 13.48, 12.71], [1.93, 11.56, 15.94], [0.01, 13.48, 17.86], [0.01, 11.56, 19.02], [1.94, 13.49, 19.02], [1.96, 11.54, 20.07], [0.12, 13.52, 22.1], [5.78, 15.41, 6.67], [3.85, 1.92, 8.59], [3.85, 15.41, 9.7], [5.78, 1.92, 9.7], [5.78, 0.0, 10.82], [3.85, 1.93, 12.71], [5.78, 0.0, 15.94], [3.84, 1.93, 17.82], [3.85, 0.0, 18.99], [5.77, 1.92, 18.95], [5.79, 0.02, 20.06], [3.74, 2.01, 21.92], [5.78, 3.85, 6.67], [3.85, 5.78, 8.59], [3.85, 3.85, 9.7], [5.78, 5.78, 9.7], [5.78, 3.85, 10.82], [3.85, 5.78, 12.71], [5.78, 3.85, 15.94], [3.84, 5.78, 17.8], [3.84, 3.86, 18.93], [5.77, 5.78, 18.92], [5.77, 3.87, 20.02], [3.83, 5.71, 22.07], [5.78, 7.7, 6.67], [3.85, 9.63, 8.59], [3.85, 7.7, 9.7], [5.78, 9.63, 9.7], [5.78, 7.71, 10.82], [3.85, 9.63, 12.71], [5.78, 7.71, 15.94], [3.87, 9.63, 17.84], [3.86, 7.7, 18.97], [5.79, 9.64, 18.99], [5.78, 7.68, 20.03], [3.92, 9.57, 22.06], [5.78, 11.56, 6.67], [3.85, 13.48, 8.59], [3.85, 11.56, 9.7], [5.78, 13.48, 9.7], [5.78, 11.56, 10.82], [3.85, 13.48, 12.71], [5.78, 11.56, 15.94], [3.86, 13.49, 17.86], [3.87, 11.56, 18.99], [5.79, 13.49, 19.0], [5.78, 11.56, 20.08], [3.99, 13.49, 22.13], [1.47, 6.07, 36.53], [6.48, 14.09, 36.19], [6.4, 1.59, 36.4], [1.13, 4.13, 35.09], [1.39, 1.26, 34.97], [6.46, 3.49, 34.77], [2.53, 6.38, 33.45], [3.09, 3.51, 33.44], [0.18, 0.33, 32.45], [0.1, 3.69, 32.1], [7.49, 6.73, 32.02], [6.21, 1.62, 30.7], [3.95, 3.7, 30.58], [1.49, 5.48, 30.28], [1.25, 1.17, 29.24], [7.04, 3.47, 29.18], [2.47, 3.52, 28.05], [5.26, 1.29, 27.79], [4.91, 4.18, 27.69], [7.52, 6.72, 26.44], [0.07, 3.82, 26.33], [7.66, 0.87, 25.9], [3.65, 3.79, 24.91], [1.74, 6.12, 24.97], [6.6, 11.21, 36.53], [3.91, 3.82, 36.19], [3.83, 6.72, 36.4], [6.27, 9.27, 35.09], [6.53, 6.39, 34.97], [3.89, 8.63, 34.77], [7.67, 11.52, 33.45], [0.52, 8.65, 33.44], [5.32, 5.47, 32.45], [5.24, 8.83, 32.1], [4.92, 11.87, 32.02], [3.65, 6.75, 30.7], [1.39, 8.84, 30.58], [6.63, 10.62, 30.28], [6.38, 6.3, 29.26], [4.47, 8.61, 29.19], [7.51, 8.69, 28.09], [2.7, 6.41, 27.77], [2.29, 9.32, 27.73], [4.87, 11.87, 26.46], [5.08, 8.93, 26.33], [5.21, 5.99, 25.95], [0.98, 8.96, 25.04], [6.61, 11.09, 24.92], [4.03, 0.93, 36.53], [1.34, 8.96, 36.19], [1.26, 11.86, 36.4], [3.7, 14.4, 35.09], [3.96, 11.53, 34.97], [1.32, 13.76, 34.77], [5.1, 1.24, 33.45], [5.66, 13.79, 33.44], [2.75, 10.61, 32.45], [2.67, 13.97, 32.1], [2.35, 1.6, 32.02], [1.08, 11.89, 30.7], [6.52, 13.97, 30.58], [4.06, 0.35, 30.28], [3.79, 11.44, 29.27], [1.83, 13.74, 29.18], [4.99, 13.82, 28.12], [0.05, 11.56, 27.72], [7.45, 14.46, 27.65], [2.33, 1.61, 26.31], [2.62, 14.11, 26.38], [2.55, 11.16, 25.99], [6.14, 13.98, 24.9], [4.33, 0.87, 25.08]], "relaxed_positions_A": [[1.93, 15.41, 6.67], [0.0, 1.92, 8.59], [0.0, 15.41, 9.7], [1.93, 1.92, 9.7], [1.93, 0.0, 10.82], [0.0, 1.93, 12.71], [1.93, 0.0, 15.94], [7.69, 1.92, 17.82], [-0.01, 15.41, 18.9], [1.91, 1.93, 18.88], [1.91, 0.02, 19.96], [7.6, 1.94, 21.87], [1.93, 3.85, 6.67], [0.0, 5.78, 8.59], [0.0, 3.85, 9.7], [1.93, 5.78, 9.7], [1.93, 3.85, 10.82], [0.0, 5.78, 12.71], [1.93, 3.85, 15.94], [7.7, 5.79, 17.82], [7.69, 3.85, 18.86], [1.92, 5.79, 18.88], [1.91, 3.86, 19.92], [7.63, 5.76, 21.77], [1.93, 7.7, 6.67], [0.0, 9.63, 8.59], [0.0, 7.7, 9.7], [1.93, 9.63, 9.7], [1.93, 7.71, 10.82], [0.0, 9.63, 12.71], [1.93, 7.71, 15.94], [0.01, 9.65, 17.85], [0.0, 7.72, 18.88], [1.94, 9.64, 18.9], [1.93, 7.7, 19.95], [0.13, 9.59, 21.86], [1.93, 11.56, 6.67], [0.0, 13.48, 8.59], [0.0, 11.56, 9.7], [1.93, 13.48, 9.7], [1.93, 11.56, 10.82], [0.0, 13.48, 12.71], [1.93, 11.56, 15.94], [0.01, 13.48, 17.87], [0.01, 11.56, 18.95], [1.93, 13.48, 18.94], [1.95, 11.55, 19.98], [0.07, 13.53, 21.92], [5.78, 15.41, 6.67], [3.85, 1.92, 8.59], [3.85, 15.41, 9.7], [5.78, 1.92, 9.7], [5.78, 0.0, 10.82], [3.85, 1.93, 12.71], [5.78, 0.0, 15.94], [3.84, 1.93, 17.83], [3.85, 0.0, 18.92], [5.77, 1.92, 18.89], [5.78, 0.02, 19.96], [3.73, 2.02, 21.79], [5.78, 3.85, 6.67], [3.85, 5.78, 8.59], [3.85, 3.85, 9.7], [5.78, 5.78, 9.7], [5.78, 3.85, 10.82], [3.85, 5.78, 12.71], [5.78, 3.85, 15.94], [3.84, 5.79, 17.81], [3.84, 3.86, 18.86], [5.77, 5.79, 18.85], [5.77, 3.87, 19.92], [3.84, 5.76, 21.84], [5.78, 7.7, 6.67], [3.85, 9.63, 8.59], [3.85, 7.7, 9.7], [5.78, 9.63, 9.7], [5.78, 7.71, 10.82], [3.85, 9.63, 12.71], [5.78, 7.71, 15.94], [3.87, 9.63, 17.85], [3.86, 7.71, 18.89], [5.79, 9.64, 18.93], [5.78, 7.68, 19.94], [3.95, 9.61, 21.89], [5.78, 11.56, 6.67], [3.85, 13.48, 8.59], [3.85, 11.56, 9.7], [5.78, 13.48, 9.7], [5.78, 11.56, 10.82], [3.85, 13.48, 12.71], [5.78, 11.56, 15.94], [3.86, 13.49, 17.87], [3.87, 11.56, 18.92], [5.78, 13.48, 18.93], [5.77, 11.56, 19.99], [3.92, 13.5, 21.9], [1.48, 6.06, 36.55], [6.49, 14.09, 36.21], [6.41, 1.58, 36.42], [1.15, 4.12, 35.11], [1.41, 1.25, 34.98], [6.47, 3.48, 34.79], [2.55, 6.37, 33.47], [3.11, 3.5, 33.46], [0.2, 0.32, 32.47], [0.12, 3.68, 32.12], [7.51, 6.72, 32.03], [6.23, 1.61, 30.72], [3.97, 3.69, 30.6], [1.51, 5.48, 30.3], [1.26, 1.15, 29.25], [7.01, 3.44, 29.16], [2.48, 3.51, 28.08], [5.27, 1.28, 27.75], [4.91, 4.17, 27.7], [7.51, 6.72, 26.37], [0.09, 3.83, 26.34], [7.71, 0.83, 25.93], [3.66, 3.78, 25.0], [1.71, 6.07, 24.91], [6.62, 11.2, 36.55], [3.93, 3.81, 36.21], [3.84, 6.71, 36.42], [6.29, 9.26, 35.11], [6.55, 6.38, 34.98], [3.9, 8.62, 34.79], [7.68, 11.51, 33.47], [0.54, 8.64, 33.46], [5.34, 5.46, 32.47], [5.26, 8.82, 32.12], [4.94, 11.86, 32.03], [3.66, 6.74, 30.72], [1.4, 8.83, 30.6], [6.64, 10.61, 30.3], [6.4, 6.29, 29.26], [4.44, 8.58, 29.17], [7.58, 8.66, 28.08], [2.7, 6.4, 27.74], [2.32, 9.3, 27.73], [4.87, 11.89, 26.4], [5.13, 8.96, 26.35], [5.19, 5.99, 25.94], [1.01, 8.96, 25.05], [6.65, 11.1, 24.9], [4.05, 0.92, 36.55], [1.36, 8.95, 36.21], [1.27, 11.85, 36.42], [3.72, 14.39, 35.11], [3.98, 11.52, 34.98], [1.34, 13.76, 34.79], [5.12, 1.23, 33.47], [5.68, 13.78, 33.46], [2.77, 10.6, 32.47], [2.69, 13.96, 32.12], [2.37, 1.59, 32.03], [1.09, 11.88, 30.72], [6.54, 13.97, 30.6], [4.08, 0.34, 30.3], [3.81, 11.42, 29.28], [1.83, 13.72, 29.16], [4.98, 13.82, 28.15], [0.09, 11.54, 27.71], [7.45, 14.43, 27.7], [2.32, 1.59, 26.28], [2.63, 14.1, 26.36], [2.58, 11.13, 25.98], [6.2, 14.0, 24.97], [4.3, 0.81, 25.03]], "largest_force_eV_per_A": 0.029}, "notes_on_the_results": {"warnings": ["In the slab of TmOI, the elements' potentials have shifted from the bulk's by amounts that differ by 0.31 eV, and their mean places its edges."]}, "run_times": ["structure search with the learned potential PET-MAD and D3 (168 atoms): 223 s on 16 vCPUs (AMD EPYC).", "r²SCAN+rVV10 potentials and edges of a bulk crystal in our DFT code (6 atoms): 6 s on 16 vCPUs (AMD EPYC).", "HSE06 band edges of a bulk crystal in our DFT code (6 atoms): 29 s on 16 vCPUs (AMD EPYC).", "r²SCAN+rVV10 relaxation of a slab in our DFT code, 5 runs (72 to 168 atoms): 59 to 499 s each on 16 vCPUs (AMD EPYC, Intel Xeon).", "r²SCAN+rVV10 single point of a slab in our DFT code, 5 runs (72 to 168 atoms): 45 to 542 s each on 16 vCPUs (AMD EPYC, Intel Xeon)."]}